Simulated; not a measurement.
{"property": "binding of a point defect to a dislocation", "host": "Ta", "host_structure": "bcc", "dislocation": "⟨100⟩ edge dislocation", "burgers_vector": "⟨100⟩, 3.28 Å long", "line": "⟨011⟩", "glide_plane": "{011}", "defect": "Mg in place of Ta", "series": ["Substitutes for Ta, and its vacancy, at the ⟨100⟩ edge dislocation in Ta, by defect", "Mg in place of Ta at the dislocations of Ta, by dislocation", "Substitutional Mg at the ⟨100⟩ edge dislocation in bcc elements, by host"], "definition": "The defect's energy in the perfect crystal less that at its best place found at the core, each over the same cell without it, so that a positive value means attraction. The defect is defined by the atoms added and removed, and may take any shape.", "cell": "A periodic cell of 408 atoms, 9.3 Å long along the line, has two straight dislocations of opposite sign. Each lies 19 Å from the nearest other, and the cell was strained to cancel its mean normal stresses across the line, which leaves shear stresses of up to 0.1 GPa. One dislocation takes the defect.", "method": "Plane-wave PAW DFT in our DFT code, at 0 K, with no vibrations or spin–orbit coupling. Every run has a cutoff of 330 eV (the middle of its fade, and below the program's default for many elements), with our DFT code's larger frozen core for Ta, and Gaussian smearing of 0.25 eV. PBEsol relaxed the structures, at its own lattice. The values in r²SCAN and RPBE are single points on those, scaled to each one's own volume. Each supercell's energy follows our DFT code's search for lower electronic states, magnetic ones included. The reference is a perfect supercell of 252 atoms with the same length along the line. Forces are under 0.02 eV/Å, with the atoms over 11 Å across the line from the defect held, on a 1×1×2 k-mesh that is shifted by a quarter step. Half-shifted meshes of 2×2×7 and 3×3×7 in the two cells, run from the same moments with no new search, change PBEsol's binding by +0.02 eV, which is added to each method's value. They also decide between places within 0.08 eV.", "search": "At the core the learned potential PET-MAD made 47 relaxations, from unlike sites and from random leaps. DFT relaxed 4 structures: the lowest of those and some sites picked for their strain or bonding. The perfect crystal was searched likewise, with 1 in DFT.", "known_errors": "This kind of calculation narrowly missed its check against measurements. r²SCAN gave 9 of 13 bindings within a factor of 1.5 (median error 18%), while H in Al, N in Fe, O in Ta and Ag in Al were 36 to 70% too weak. Differences between like cases had 13 of 16 signs right, but a median error of 53%, where 50% was allowed. That covers only the hosts Al, Fe, Ni, Cu, Ag, Ta and W. In a test with embedded-atom potentials, this cell bound a vacancy 25% more strongly in W and 1% more strongly in Fe than a cell over twice as wide. In 5 DFT repeats, a line at least half as long again changed the binding by 0.015 eV (3%) on average. In 11 random cases, a search twice as wide and from another seed changed none by over 0.03 eV (3%). On nine bindings in Al, Cu, Mo and W, eight of them in smaller cells, r²SCAN in VASP differed by 0.012 eV (2%) on average, and by at most 0.035 eV (9%). On 27 in Al, Nb and Ta it differed by 0.029 eV (4%) on average, and most for Fe, whose moments differed too: by 0.12 eV (14%) in Ta, and by 0.23 eV in Nb, where our DFT code found no binding. In 58 tests of r²SCAN, PBEsol and RPBE on small cells, these settings gave forces within 0.5% of those at 600 eV with the default cores.", "binding_energy_eV": {"PBEsol": 0.71, "r²SCAN": 0.64, "RPBE": 0.65}, "agreement": "All find attraction. They span 0.07 eV, or 10% of their mean size.", "by_place": {"about": "PBEsol's binding at each unlike place that it relaxed, on the relaxations' mesh, plus the finer meshes' change of the best place's binding. So the other rows can be 0.1 eV off.", "columns": ["x from the core's middle (Å)", "y", "the clean site's volume (% over the crystal's)", "nearest atoms", "binding (eV)"], "rows": [[0.4, 1.5, 23.6, "9 Ta at 2.75–3.29 Å", 0.71], [-1.4, 1.6, 15.1, "12 Ta at 2.76–3.43 Å", 0.64], [0.4, -1.2, -9.6, "11 Ta at 2.70–3.16 Å", 0.45], [-13.6, -0.2, 0.0, "14 Ta at 2.89–3.30 Å", -0.03, "between the dislocations"]]}, "structures_in_PBEsol": {"about": "Of the main states. Atoms are given in Å from the guest, with z along the line, and at the core y normal to {011}. The crystal's nearest neighbours are 2.84 Å apart. A Löwdin charge depends on its basis, and suits only a comparison of the two places.", "clean_core": {"atoms_unlike_the_crystal's_by_common_neighbour_analysis_in_4.64_ang_of_line": {"other": 10}}, "at_the_core": {"ang_from_the_core's_middle": 1.6, "side": "away from the extra half-plane (stretched)", "clean_site's_Voronoi_volume_percent_over_the_crystal's": 23.6, "nearest_atoms": "9 Ta at 2.75–3.29 Å", "ang_off_its_site": 0.26, "host_atoms_that_moved_over_0.3_bonds": 0, "Lowdin_charge_e": 1.16, "moment_added_to_the_cell_muB": 0.0, "atoms": ["Mg 0.00 0.00 0.00", "Ta -0.04 -2.75 0.00", "Ta -1.87 2.23 0.00", "Ta 1.86 2.26 0.00", "Ta 0.02 2.13 -2.31", "Ta 0.02 2.13 2.31", "Ta 2.28 0.20 2.30", "Ta 2.28 0.20 -2.30", "Ta -2.27 0.19 -2.36", "Ta -2.27 0.19 2.38", "Ta 2.77 -2.15 0.00", "Ta 1.33 -2.37 -2.34", "Ta -2.87 -2.16 0.00", "Ta 1.33 -2.37 2.34", "Ta -1.44 -2.43 -2.30", "Ta -1.44 -2.43 2.31", "Ta 4.05 0.28 0.00", "Ta -4.06 0.29 0.00"]}, "in_the_perfect_crystal": {"nearest_atoms": "14 Ta at 2.90–3.28 Å", "ang_off_its_site": 0.0, "host_atoms_that_moved_over_0.3_bonds": 0, "Lowdin_charge_e": 1.2, "moment_added_to_the_cell_muB": 0.0, "atoms": ["Mg 0.00 0.00 0.00", "Ta 1.67 0.01 -2.37", "Ta -1.67 -0.01 2.37", "Ta -1.67 0.00 -2.37", "Ta 1.67 0.00 2.37", "Ta -1.68 -2.37 0.00", "Ta 1.68 2.37 0.00", "Ta -1.68 2.38 0.00", "Ta 1.68 -2.38 0.00", "Ta 0.00 -2.32 -2.32", "Ta 0.00 2.32 2.32", "Ta -3.28 0.00 0.00", "Ta 3.28 0.00 0.00", "Ta 0.00 2.32 -2.32", "Ta 0.00 -2.32 2.32"]}}, "run_times": ["PBEsol relaxation of the host alone in the dipole's cell, with a search for lower electronic states, in our DFT code (408 atoms): 94 s on one H100.", "a search of a defect's sites and shapes, with the learned potential PET-MAD, 2 runs (252 to 408 atoms): 85 to 182 s each on 16 vCPUs (AMD EPYC, Intel Xeon).", "PBEsol relaxation of the defect in the dipole's cell, with a search for lower electronic states, in our DFT code, 4 runs (408 atoms): 89 to 93 s each on one H100.", "PBEsol single point of the host alone in the dipole's cell, on a finer mesh, in our DFT code (408 atoms): 31 s on one H100.", "PBEsol single point of the defect in the dipole's cell, on a finer mesh, in our DFT code, 2 runs (408 atoms): 29 s each on one H100.", "r²SCAN single point of the defect in the dipole's cell, with a search for lower electronic states, in our DFT code (408 atoms): 132 s on one H100.", "r²SCAN single point of the host alone in the dipole's cell, with a search for lower electronic states, in our DFT code (408 atoms): 131 s on one H100.", "RPBE single point of the defect in the dipole's cell, with a search for lower electronic states, in our DFT code (408 atoms): 71 s on one H100.", "RPBE single point of the host alone in the dipole's cell, with a search for lower electronic states, in our DFT code (408 atoms): 87 s on one H100.", "PBEsol relaxation of the host alone in the perfect supercell, with a search for lower electronic states, in our DFT code (252 atoms): 33 s on one H100.", "PBEsol relaxation of the defect in the perfect supercell, with a search for lower electronic states, in our DFT code (252 atoms): 35 s on one H100.", "PBEsol single point of the host alone in the perfect supercell, on a finer mesh, in our DFT code (252 atoms): 27 s on one H100.", "PBEsol single point of the defect in the perfect supercell, on a finer mesh, in our DFT code (252 atoms): 23 s on one H100.", "r²SCAN single point of the defect in the perfect supercell, with a search for lower electronic states, in our DFT code (252 atoms): 53 s on one H100.", "r²SCAN single point of the host alone in the perfect supercell, with a search for lower electronic states, in our DFT code (252 atoms): 57 s on one H100.", "RPBE single point of the defect in the perfect supercell, with a search for lower electronic states, in our DFT code (252 atoms): 33 s on one H100.", "RPBE single point of the host alone in the perfect supercell, with a search for lower electronic states, in our DFT code (252 atoms): 38 s on one H100."]}